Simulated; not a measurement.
{"formula": "Ra2SrS3", "space_group": "P-3m1", "property": "effective masses", "method": {"name": "r²SCAN+rVV10 without spin–orbit coupling or phonons, as the bare bands' conductivity masses, averaged over each edge's carriers at 300 K", "program": "The DFT code and BoltzTraP2 26.3.1", "known_error": "In our tests against HSE06 with spin–orbit coupling, r²SCAN's mean masses were 8% off for the electrons of 12 semiconductors and 13% off for the holes of nine, which were mostly too light."}, "notes": ["A carrier's mass is the harmonic mean over directions.", "The distance to the next band is the least at one k-point, among the states within 0.1 eV of the edge.", "Spin–orbit coupling on its heavy atoms can change the masses markedly.", "The remaining notes are on the crystal's structure and ground state.", "Nearly all the compounds of Ra from which the hull is built are copies of like elements' compounds, so a missing competing phase is likelier than usual.", "The gap in r²SCAN+rVV10 is typically 20 to 30% too narrow, by our tests."], "values": {"electron_mass_mₑ": 0.45, "electron_masses_by_direction_mₑ": {"in the ab plane": 0.45, "along c": 0.46}, "electron_density_of_states_mass_mₑ": 1.1, "effective_density_of_conduction_states_at_300_K_per_cm3": 2.8e+19, "conduction_bottom_at": "M", "distance_to_the_next_conduction_band_eV": 1.42, "hole_mass_mₑ": 1.2, "hole_masses_by_direction_mₑ": {"in the ab plane": 1.2, "along c": 1.2}, "hole_density_of_states_mass_mₑ": 1.9, "effective_density_of_valence_states_at_300_K_per_cm3": 6.5e+19, "valence_top_at": "Γ", "distance_to_the_next_valence_band_eV": 0.0}, "structure": {"cell": {"a": 4.511, "c": 11.139}, "sites": [["Ra", "2d", "1/3", "2/3", 0.3241], ["Sr", "1a", 0, 0, 0], ["S", "1b", 0, 0, 0.5], ["S", "2d", "1/3", "2/3", 0.8519]], "relaxed_in": "r²SCAN+rVV10", "starting_structure": "a guess, made by putting other elements into another crystal's structure, with its cell estimated from like compounds, by learned potentials and a fit to DFT's volumes"}, "ground_state": {"method": "r²SCAN+rVV10", "program": "dft", "energy_above_hull_meV_per_atom": 26, "magnetic_order": "none"}, "run_times": {"this_property": ["r²SCAN+rVV10 single point with band energies (6 atoms, 50 k-points, bands at 31 k-points): 14 s on 4 vCPUs (Intel Xeon).", "r²SCAN+rVV10 single point with band energies, 5 runs (6 atoms, 50 k-points): from 11 s (bands at 255 k-points) to 18 s (bands at 320 k-points) on 16 vCPUs (Intel Xeon), summing to 79 s.", "BoltzTraP2, band interpolation and Boltzmann transport (6 atoms, 6 bands, 699 irreducible k-points): 17 s on 4 vCPUs (AMD EPYC).", "Together these used 23 vCPU-minutes."]}}